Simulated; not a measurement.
{"material": "Im-3m K(111) on R-3m GeSb₂Te₄(0001)", "family": "metals on semiconductors and insulators", "design": {"substrate": "GeSb2Te4", "film": "K", "fit": 1}, "method": "One abrupt interface between two stoichiometric slabs in vacuum, at 0 K, with the film strained to the substrate. Indices are on the axes of each space group's standard setting. Each crystal was relaxed beforehand in r²SCAN+rVV10 in VASP. The learned potential PET-MAD ranked its faces and endings, and with D3 chose the arrangement, and but for magnetic metals and some other magnets set the film's thinning and inner displacements and each slab's far face, which DFT holds as they are. r²SCAN+rVV10 in our DFT code (PAW, 480 eV, dipole correction) relaxed up to 6 Å on each side of the interface, and the same atoms of each slab alone, for up to three pairs of endings. The values are those of the pair with the highest work of separation less the cost of its two cuts, which is the potential's less what the bare slabs gain in DFT. Band edges are those of the unstrained bulk crystals in HSE06, plus any spin–orbit shift, lined up by the atoms' potentials in each slab's middle, and followed to the interface along any field there. The spin–orbit shifts of GeSb₂Te₄ are HSE06's own, on that build. They're how far the whole zone's edges move, against the mean potential, when the coupling is turned on.", "check_against_measurements": {"summary": "The barriers were compared with published measurements on 249 pairs, whatever face was measured and with a pair's two barriers related by its measured gap, and were 0.45 eV off for electrons and 0.53 for holes (root mean square), with the largest misses on wide gaps. Their differences between two substrates under one metal beat predicting none, though for electrons only narrowly without the gaps of over 5 eV, but those between two metals on one substrate didn't: they were 0.44 eV off against 0.38, though 70% of those measured at 0.2 eV or more had the right sign. The works were compared with those of 62 pairs, mostly from liquid drops on ceramics or glass and then raised by 28% (the median by which the solid metals' calculated surface energies exceed their liquids' measured surface tensions), and were 0.76 J/m² too high on average, most of all on nitrides, SiC and diamond, and their differences were worse than predicting none (1.04 against 0.54 J/m²). The dipole is unchecked. Where two metals' barriers were calculated to differ by 0.65 eV or more, the measured difference was typically a third of that, so a ranking of metals is the calculation's, and may not hold in real contacts. The 25 electron barriers that were calculated at 0.6 eV or less, with 1.5 eV or more for holes, were 0.5 eV too low on average. About a fifth of the library was added after this comparison: most of its magnets, ordered alloys and semimetals, every crystal of over 24 atoms, and those with Pr, Nd or a noble gas. Eleven electron barriers with those metals, seven of them Cr's, were then 0.77 eV off, or 0.43 without Cr on BN, which was 2.2 eV too low. Three more were stopped unfinished.", "properties": {"electron barrier": {"bar": "missed, with an error in a change of substrate of 0.63 eV, against a bar of 0.40 and 1.31 for predicting no change", "least_change_taken_as_resolved": "0.65 eV"}, "hole barrier": {"bar": "missed, with an error in a change of substrate of 0.80 eV, against a bar of 0.40 and 1.71 for predicting no change", "least_change_taken_as_resolved": "0.8 eV"}}, "failed": {"a barrier's change between two metals on one substrate": "an error of 0.44 eV, against a bar of 0.40 and 0.38 for predicting no change", "work of separation": "an error in a change of 1.04 J/m², against a bar of 0.45 and 0.54 for predicting no change"}}, "known_limit": "Against measurements of liquid metals on crystals with a gap, this method's works of separation did worse than predicting no change. They are those of ideal, clean faces, and can be many times the measured ones, above all on diamond, SiC and nitrides. Our DFT code often warns that a k-mesh, which is shifted off Γ, lacks the crystal's symmetry. For 107 bulk crystals with that warning, the HSE06 gaps were within 0.1 eV of VASP's. Its effect on the slabs is untested.", "warnings": ["GeSb₂Te₄ is a small ordered cell, which stands for a crystal whose mixed atoms are usually disordered. Its gap and band edges may differ from a random one's by a few tenths of an eV.", "Nothing tests how far the two crystals would react in time, or whether this interface could be grown. Other faces, endings or oxygen contents can give very different values."], "caution": "Some of these results are doubtful; see the notes after them.", "substrate": {"formula": "GeSb2Te4", "space_group": "R-3m", "lattice_lengths_A": [4.26, 4.26, 41.25], "face": "(0001)", "cells_in_the_ending": 1, "outer_planes_before_relaxing": "Te, Sb at 1.7 Å", "on_the_relaxed_bare_face": "each element's outermost atom lies at a depth of 0.0 Å for Te, 1.7 Å for Sb and 5.4 Å for Ge", "hse06_gap_eV": 0.12, "r2scan_rvv10_gap_without_spin_orbit_coupling_eV": 0.31, "spin_orbit_coupling_included": true, "bare_ionisation_energy_eV": 4.57, "bare_electron_affinity_eV": 4.44}, "film": {"formula": "K", "space_group": "Im-3m", "lattice_lengths_A": [5.304, 5.304, 5.304], "face": "(111)", "cells_in_the_ending": 1, "outer_planes_before_relaxing": "K, K at 1.5 Å", "note": "The lattice lengths are the unstrained crystal's, and the bare levels the strained film's.", "bare_work_function_eV": 2.23}, "fit": "1 cell of K(111) on 3 of GeSb₂Te₄(0001), with [1-10] along [10-10], in 47.1 Å² and 50 atoms; the film is strained by −1.6% and −1.6% in the plane and +0.8% along its normal", "values": {"electron_barrier_eV": null, "hole_barrier_eV": null, "work_of_separation_J_per_m2": 0.68, "shortest_distance_across_A": 3.47, "interface_dipole_eV": null}, "standard_errors": {"electron_barrier_eV": null, "hole_barrier_eV": null, "interface_dipole_eV": null}, "definitions": {"electron_barrier_eV": "The substrate's conduction edge less the Fermi level.", "hole_barrier_eV": "The Fermi level less the substrate's valence edge.", "work_of_separation_J_per_m2": "The energy to part the interface into two relaxed slabs, with the film still strained.", "shortest_distance_across_A": "The shortest distance between an atom of the substrate and one of the film.", "interface_dipole_eV": "How far joining raises the film's levels against the substrate's, from where a common vacuum level puts them.", "standard_errors": "Rough allowances for tied endings, a field in a slab, charge in r²SCAN's bands or a semimetal's gap on the k-mesh. They aren't statistical, and leave out the method's own error."}, "search": ["the learned potential PET-MAD, with D3's dispersion, relaxed 32 placings, and has a work of separation of 0.99 J/m² for this one", "GeSb₂Te₄ ends, before relaxing and in one cell of its face, in Te, Sb at 1.7 Å"], "other_endings": [], "bonding": "shortest distance across 3.47 Å (K–Te, the film's atom first); contacts within 1.17 times their covalent radii and 0.7 Å of both atoms' shortest: K–Te 19.1 per nm² at 3.47–3.54 Å", "structure": {"cell_A": [[0.0, 7.378, 0.0], [-6.39, -3.689, 0.0], [0.0, 0.0, 50.4]], "symbols": "Te Sb Te Ge Te Sb Te Te Sb Te Ge Te Sb Te Te Sb Te Ge Te Sb Te Te Sb Te Ge Te Sb Te Te Sb Te Ge Te Sb Te Te Sb Te Ge Te Sb Te K K K K K K K K", "substrate_atoms": 42, "positions_from_the_learned_potential_A": [[-4.26, 2.46, 7.16], [-2.12, 1.23, 8.86], [-4.26, 0.0, 10.87], [-4.26, 2.46, 12.53], [-2.13, 1.23, 14.22], [-2.13, 3.69, 16.23], [-4.26, 2.46, 17.93], [-2.13, 1.23, 20.88], [-4.26, 0.0, 22.58], [-4.26, 2.46, 24.59], [-2.13, 1.23, 26.28], [-2.13, 3.69, 28.03], [-4.27, 2.47, 29.92], [-2.12, 1.23, 31.72], [-6.39, -1.23, 7.16], [-4.25, 4.92, 8.86], [-6.39, -3.69, 10.87], [-6.39, -1.23, 12.53], [-4.26, 4.92, 14.22], [-4.26, -0.0, 16.23], [-6.39, -1.23, 17.93], [-4.26, -2.46, 20.88], [-6.39, -3.69, 22.58], [-6.39, -1.23, 24.59], [-4.26, -2.46, 26.28], [-4.26, 0.01, 28.03], [-6.39, -1.23, 29.92], [-4.27, -2.45, 31.75], [-2.13, 6.15, 7.16], [-6.38, 1.23, 8.86], [-2.13, 3.69, 10.87], [-2.13, 6.15, 12.53], [-0.0, 4.92, 14.22], [-0.0, 7.38, 16.23], [-2.13, 6.15, 17.93], [-0.0, 4.92, 20.88], [-2.13, 3.69, 22.58], [-2.13, -1.23, 24.59], [-0.0, 4.92, 26.28], [-0.0, 7.38, 28.03], [-2.14, -1.23, 29.92], [-0.01, 4.91, 31.73], [-1.89, 1.1, 43.24], [-4.03, 4.78, 41.86], [-6.17, 1.08, 40.53], [-1.91, 1.08, 38.8], [-4.02, 4.73, 37.73], [-4.26, 2.42, 34.08], [-0.05, 2.47, 34.16], [-2.12, -1.2, 34.09]], "relaxed_positions_A": [[-4.26, 2.46, 7.16], [-2.12, 1.23, 8.86], [-4.26, 0.0, 10.87], [-4.26, 2.46, 12.53], [-2.13, 1.23, 14.22], [-2.13, 3.69, 16.23], [-4.26, 2.46, 17.93], [-2.13, 1.23, 20.88], [-4.26, 0.0, 22.58], [-4.26, 2.46, 24.59], [-2.13, 1.23, 26.28], [-2.13, 3.69, 28.0], [-4.26, 2.47, 29.89], [-2.11, 1.23, 31.68], [-6.39, -1.23, 7.16], [-4.25, 4.92, 8.86], [-6.39, -3.69, 10.87], [-6.39, -1.23, 12.53], [-4.26, 4.92, 14.22], [-4.26, 0.0, 16.23], [-6.39, -1.23, 17.93], [-4.26, -2.46, 20.88], [-6.39, -3.69, 22.58], [-6.39, -1.23, 24.59], [-4.26, -2.46, 26.28], [-4.26, 0.01, 28.0], [-6.38, -1.24, 29.88], [-4.25, -2.46, 31.72], [-2.13, 6.15, 7.16], [-6.38, 1.23, 8.86], [-2.13, 3.69, 10.87], [-2.13, 6.15, 12.53], [0.0, 4.92, 14.22], [0.0, 7.38, 16.23], [-2.13, 6.15, 17.93], [0.0, 4.92, 20.88], [-2.13, 3.69, 22.58], [-2.13, -1.23, 24.59], [0.0, 4.92, 26.28], [-0.0, 7.37, 28.0], [-2.14, -1.23, 29.88], [0.01, 4.9, 31.68], [-1.9, 1.08, 43.12], [-4.04, 4.76, 41.74], [-6.19, 1.06, 40.42], [-1.93, 1.06, 38.68], [-4.06, 4.75, 37.69], [-4.26, 2.38, 34.16], [-0.04, 2.49, 34.22], [-2.06, -1.2, 34.16]], "largest_force_eV_per_A": 0.008}, "notes_on_the_results": {"warnings": ["Spin–orbit coupling may close or invert GeSb₂Te₄'s gap, so its edges may be out by a few tenths of an eV.", "The Fermi level has reached r²SCAN's own conduction band, whose carriers hold it back, so the barriers are less sure. The edges are read just behind the relaxed atoms.", "The joined cell has rearranged, moving an atom of K in K by 2.9 Å, and another search could end elsewhere.", "The comparison with measurements had no search of the whole zone, and took every spin–orbit shift from r²SCAN, so it doesn't test how the edges of GeSb₂Te₄ are found here."], "why_null": "Values of electron_barrier_eV, hole_barrier_eV and interface_dipole_eV that aren't known to be sound are left out."}, "run_times": ["structure search with the learned potential PET-MAD and D3 (50 atoms): 91 s on 16 vCPUs (AMD EPYC).", "r²SCAN+rVV10 potentials and edges of a bulk crystal in our DFT code (7 atoms): 18 s on 16 vCPUs (Intel Xeon).", "HSE06 band edges of a bulk crystal in our DFT code (7 atoms): 31 s on 16 vCPUs (AMD EPYC).", "r²SCAN+rVV10 relaxation of a slab in our DFT code, 2 runs (42 to 50 atoms): 62 to 177 s each on 16 vCPUs (AMD EPYC).", "r²SCAN+rVV10 single point of a slab in our DFT code, 2 runs (42 to 50 atoms): 66 to 146 s each on 16 vCPUs (AMD EPYC).", "r²SCAN+rVV10 relaxation of a slab in our DFT code (8 atoms): 31 s on 16 vCPUs (AMD EPYC).", "r²SCAN+rVV10 single point of a slab in our DFT code (8 atoms): 16 s on 16 vCPUs (AMD EPYC).", "HSE06 band edges of GeSb₂Te₄, at listed points and over the zone, in our DFT code (7 atoms): 35 s on 16 vCPUs (Intel Xeon).", "HSE06 band edges of GeSb₂Te₄ over the zone, without and with spin–orbit coupling, each started from r²SCAN, in our DFT code (7 atoms): 131 s on 16 vCPUs (Intel Xeon)."]}